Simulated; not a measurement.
{"formula": "Ti2NbP", "space_group": "Cmcm", "property": "plasma frequency and Fermi velocity", "method": {"name": "r²SCAN", "program": "The DFT code and BoltzTraP2 26.3.1", "known_error": "In our tests on 28 metals, its plasma frequencies missed the measured ones by 13% in the median and were mostly too high, most of all in the magnets Fe and FeSn, at 1.7 and 2.6 times the measured."}, "notes": ["BoltzTraP2 interpolated the bands from 5397 irreducible k-points. The sums over the Fermi surface are at 300 K, without spin–orbit coupling. The plasma frequency is Drude's, unscreened. All electrons are taken to have one mean free path λ, which isn't calculated. Correlations that make electrons heavier are left out."], "values": {"plasma_frequency_eV": 2.78, "rms_fermi_velocity_1e5_m_per_s": 2.69, "resistivity_times_mean_free_path_1e-16_ohm_m2": 18.4, "lowest_plasma_frequency_eV": 2.5, "highest_plasma_frequency_eV": 2.95, "resistivity_times_mean_free_path_along_best_axis_1e-16_ohm_m2": 17.0, "resistivity_times_mean_free_path_along_worst_axis_1e-16_ohm_m2": 21.0}, "structure": {"cell": {"a": 3.434, "b": 9.461, "c": 7.663}, "sites": [["Ti", "8f", 0, 0.1396, 0.0468], ["Nb", "4c", 0, 0.4471, 0.25], ["P", "4c", 0, 0.7352, 0.25]], "relaxed_in": "r²SCAN", "starting_structure": "a guess, made by putting other elements into another crystal's structure, and relaxing or resizing it with learned potentials"}, "ground_state": {"method": "r²SCAN", "program": "dft", "energy_above_hull_meV_per_atom": 0, "magnetic_order": "none"}, "notes_on_the_results": {"notes": ["The plasma frequency is 2.95 eV along c, 2.88 along a and 2.50 along b, with a root mean square of 2.78. On their own k-mesh, these sums have 0.64 states per eV and atom at the Fermi level.", "The resistivity times λ is 17.0 × 10⁻¹⁶ Ω m² along c, 17.7 along a and 21.0 along b, with a harmonic mean of 18.4."]}, "run_times": {"this_property": ["r²SCAN single point with band energies (8 atoms, 432 k-points, bands at 120 k-points): 17 s on 4 vCPUs (AMD EPYC).", "r²SCAN single point with band energies, 10 runs (8 atoms, 432 k-points): from 6 s (bands at 320 k-points) to 22 s (bands at 1,799 k-points) on 16 vCPUs (AMD EPYC), summing to 2.0 min.", "BoltzTraP2, band interpolation and Boltzmann transport, 4 runs (8 atoms, 6 bands): from 4 s (120 irreducible k-points) to 29 s (1,938 irreducible k-points) on 4 vCPUs (AMD EPYC), summing to 45 s.", "BoltzTraP2, band interpolation and Boltzmann transport (8 atoms, 6 bands, 5,397 irreducible k-points): 1.7 min on 32 vCPUs (AMD EPYC).", "Together these used 89 vCPU-minutes."]}}